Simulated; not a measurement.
{"formula": "VAsO4", "space_group": "Pnna", "property": "band gap", "method": {"name": "HSE06, without phonons or spin–orbit coupling, but for the values that name the coupling", "program": "dft", "known_error": "In our tests on 25 oxides of early transition metals to which it gave 2 to 4 eV, HSE06 missed the measured gap, mostly an edge of absorption, by 0.4 eV on average, and was usually too wide."}, "notes": ["HSE06's band edges were sought on its k-mesh, at points where the ground state's bands lie at or near their edges, and where its own levels pointed to a narrower gap. So a place that symmetry doesn't fix is usually taken from those bands, and is only rough.", "Coordinates of k are in the reciprocal axes of the conventional cell."], "values": {"band_gap_eV": 2.55, "gap_type": "indirect", "valence_top_at": "near k = (0, 0, 0.2)", "conduction_bottom_at": "near k = (0.5, 0.17, 0.5)", "least_direct_gap_eV": 2.87, "least_direct_gap_at": "near k = (0.16, 0, 0.27)", "band_gap_with_spin_orbit_eV": 2.55}, "structure": {"cell": {"a": 5.363, "b": 11.199, "c": 4.777}, "sites": [["V", "4d", 0.1579, 0.25, 0.25], ["As", "4c", 0.25, 0, 0.6595], ["O", "8e", 0.0839, 0.0937, 0.4117], ["O", "8e", 0.154, 0.7029, 0.4995]], "relaxed_in": "r²SCAN", "starting_structure": "a guess, made by putting other elements into a known structure and scaling its cell"}, "ground_state": {"method": "r²SCAN", "program": "dft", "energy_above_hull_meV_per_atom": 44, "band_gap_eV": 1.68, "magnetic_order": "none"}, "notes_on_the_results": {"notes": ["Spin–orbit coupling doesn't change the gap in r²SCAN on this structure, and so is taken not to change HSE06's."]}, "run_times": {"this_property": ["HSE06 single point with band energies (24 atoms, 36 k-points, bands at 6 k-points): 43 s on 16 vCPUs (AMD EPYC).", "r²SCAN+SOC single point with band energies (24 atoms, 32 k-points, with a search for the band edges over many further k-points): 18 s on 16 vCPUs (AMD EPYC).", "Together these used 16 vCPU-minutes.", "Of these, the runs added for a study of the band edges with spin–orbit coupling (methods run: r²SCAN+SOC) used 4.8 vCPU-minutes.", "A calculation may also rest on runs that weren't added for it."]}}